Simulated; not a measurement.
{"series": "Thermal ALD on Ru(10-15) with N2H4", "what_changes": "the metal's precursor", "about": "These values are gathered from the members' own records, and the series may have further members that aren't given here. A pair of members is compared in the methods that have both. The methods disagree on it if two put it in opposite orders, each by more than any stated margin, and it's otherwise too close to tell if one is within that margin. Signs are counted likewise. A percentage is null where the mean size is within the margin. Agreement between methods doesn't show that they're right.", "quantities": [{"quantity": "the lowest temperature at which the film grows, limited or not, in K", "methods_and_checks": ["Our own mean-field simulations of thermal ALD on one face of the film, every 25 °C from 50 to 650 °C, with rate constants from plane-wave DFT: rev-vdW-DF2's structures and vibrations, and each functional's single points. Doses are 10 Pa of the precursor for 2 s and 100 Pa of each co-reactant for 10 s. optB88-vdW is close kin to rev-vdW-DF2, and RPBE has no dispersion, which can give a molecule a false barrier to landing. The model has only the film's own surface and buries free carbon only where a quantity says so, so it can miss the decomposition that ends a real window. It assumes that by-products never return, so that an uphill cycle can run, that a dose of Si or B limits itself, and that just one layer of a compound film can react in a cycle, and mixes freely. It also assumes that H and a co-reactant's own species don't crowd the precursor's, though in DFT's layers they do. Many windows rest on that, so a note gives rev-vdW-DF2's value with shared crowding where it differs. Each cycle has its own list of steps, whose choice can change a carbon-bearing precursor's growth hundreds of times, and decide whether there is any. A full layer can jam, since a step's products need their whole size in it, which can give a false lack of growth. Growth can be very sensitive to those sizes: making one residue 7% smaller cut one cycle's a hundredfold, and giving fragments that differ only in H their own sizes, in place of one, moved some onsets by over 200 K, in several functionals alike. Growth counts as the film's where it's near its composition, the precursor doesn't go on depositing with its residues, and no one foreign solid stays favoured, with over one atom a nm² of its foreign elements on the face, through all the doses (in unlimited growth, the precursor's) of the last cycle, or of most of the last ones where they swing. One usually is after some dose, so a real film may be impure. Growth doesn't count as self-limited where a longer dose of the precursor, or of a co-reactant with Al or Zn, was found to raise the deposit steeply, to several layers. All four functionals put every checked deposition from a halide, a carbonyl or RuO4 too far uphill, by about half of its enthalpy's mean size, so a lack of growth, or etching, may be false even where they agree. This model missed our pass mark against published processes (70% of each outcome right, and temperatures within 50 K, better than guessing their median and 75% in order). So did an earlier version, whose cases guided its changes. It ran at its own doses, on flat faces, and is fitted to no case, but wasn't built blind to any. Growth counted, self-limited or not, at any temperature that the paper tried, unless one foreign solid stayed favoured. The figures are rev-vdW-DF2's. Its new cases are too few for a pass. Of 6 processes that grew the metal, it grew it in 3, but all of those are just old cases with one more dose. In 6 that grew an oxide or a nitride, it grew no metal, but nothing else either. For 7 precursors, its temperatures of decomposition were a mean 219 K from the published ones (42% of the absolute temperature; +162 K with its sign), or 120 K (23%; +40 K) if their carbon can become graphite, against 85 K for guessing their median. Many of the published ones are only upper bounds, and one is disputed. On the old cases, which are no test of the changes, it grew the metal in 19 of the 24 that did (RPBE in 4, and rev-vdW-DF2 in 2 if every adsorbate crowds every other), and wrongly in 3 of the 11 that didn't. It was off by 78 K (16%; +58 K) in 18 lowest reported temperatures of growth, against 47 K for guessing, and by 267 K (50%; +255 K) in 8 of decomposition, or 126 K (24%; +37 K) with graphite, against 86 K. Temperatures outside 50 to 650 °C count as those ends, and without graphite 9 of the 15 precursors didn't decompose below 650 °C. Most of the processes that grew the metal burn the ligands of Ru, Rh or Ir, and none confirms the model's growth from a chloride, or of a silicide or an aluminide. The model also missed our pass mark on published processes for Co, Cu, Ni, Pt, W and four nitrides, with no silicide or aluminide among them. They were listed beforehand, but the model was then changed after runs on closely related cycles, and a few weren't calculated. In rev-vdW-DF2 it grew the metal in 13 of 15 that did (7 if every adsorbate crowds every other, and 4 in RPBE), though two of those were only a Cu precursor's own decomposition. The count stayed at 13 until more of nitrogen's steps were added, which made it 14, but that came after these results had been seen, so the gain is no test. It grew the metal in just 2 of 12 more that had been set aside as poorer tests. It grew a conducting nitride in 2 of 10 that did, and only from 450 °C. Of 28 that gave an oxide, another nitride or nothing, it wrongly grew the conductor in 11 (4 with that crowding), and nothing in 14. With O₂ or O₃ as the only co-reactant, all 12 processes of Co, Cu, Ni and W really gave oxides, but it gave the metal in 7. It was off by a mean 122 K (23% of the absolute temperature; +89 K with its sign) in 11 lowest reported temperatures of growth, most of all on the nitrides, against 79 K for guessing their median. In 11 temperatures of decomposition, many only bounds and none on Cu or Ni, it was off by 264 K (51%; +264 K), or 135 K (26%; +84 K) with graphite, against 66 K. Those figures count as 650 °C the 2 that didn't grow below that, and the 7 that didn't decompose (1 with graphite)."], "members": [{"member": "Ru(C2H5)Cp(CO)2", "note": "The cycles already deposit from 673 K in rev-vdW-DF2 (solid C), 698 K in r²SCAN+rVV10 (solid C) and 673 K in optB88-vdW (solid C), and only the favouring of that solid keeps this from counting. How much of it would form wasn't calculated. In the model all sites are alike, and each fragment and top has the best place that was found, so on this face every site can act as the step's edge, and the terraces have no paths of their own. As the precursor lands, a ligand already lets go of much of its hold on the metal, so its binding includes that, and its first barriers aren't those of the whole molecule. Whether a search finds such a form is partly chance, and can make similar precursors' binding differ by over 2 eV. The precursor's carbon has no sink in the model's main runs, so any that stays shuts the face, and limits the growth by assumption. A lack of deposition by the precursor alone, or a window's upper end, is therefore no sign that it's stable. In the other limit, if its carbon can also become graphite with no barrier, which may be too easy, the precursor alone first goes on depositing at 300 °C in rev-vdW-DF2. Only bare C atoms and chains become graphite, so any other fragments can jam the face, and delay that by over 100 K.", "rev-vdW-DF2": 698.0, "r²SCAN+rVV10": 723.0, "optB88-vdW": 698.0, "RPBE": 673.0}, {"member": "Ru(C6H6)(chd)", "note": "The cycles already deposit from 623 K in rev-vdW-DF2 (solid C), 648 K in r²SCAN+rVV10 (solid C) and 598 K in optB88-vdW (solid C), and only the favouring of that solid keeps this from counting. How much of it would form wasn't calculated. In the model all sites are alike, and each fragment and top has the best place that was found, so on this face every site can act as the step's edge, and the terraces have no paths of their own. As the precursor lands, a ligand already lets go of much of its hold on the metal, so its binding includes that, and its first barriers aren't those of the whole molecule. Whether a search finds such a form is partly chance, and can make similar precursors' binding differ by over 2 eV. The precursor's carbon has no sink in the model's main runs, so any that stays shuts the face, and limits the growth by assumption. A lack of deposition by the precursor alone, or a window's upper end, is therefore no sign that it's stable. In the other limit, if its carbon can also become graphite with no barrier, which may be too easy, the precursor alone first goes on depositing at 300 °C in rev-vdW-DF2. Only bare C atoms and chains become graphite, so any other fragments can jam the face, and delay that by over 100 K. Growth counts as self-limited at 500 to 650 °C in RPBE, though it's unlimited at a lower temperature. Only thresholds tell the two apart, so it may still rise in step with the dose. ", "rev-vdW-DF2": 698.0, "r²SCAN+rVV10": 698.0, "optB88-vdW": 673.0}, {"member": "Ru(CH2CHCHCH2)(PhEt)", "note": "With shared crowding, 823 K. The cycles already deposit from 648 K in rev-vdW-DF2 (solid C), 673 K in r²SCAN+rVV10 (solid C) and 598 K in optB88-vdW (solid C), and only the favouring of that solid keeps this from counting. How much of it would form wasn't calculated. In the model all sites are alike, and each fragment and top has the best place that was found, so on this face every site can act as the step's edge, and the terraces have no paths of their own. As the precursor lands, a ligand already lets go of much of its hold on the metal, so its binding includes that, and its first barriers aren't those of the whole molecule. Whether a search finds such a form is partly chance, and can make similar precursors' binding differ by over 2 eV. The precursor's carbon has no sink in the model's main runs, so any that stays shuts the face, and limits the growth by assumption. A lack of deposition by the precursor alone, or a window's upper end, is therefore no sign that it's stable. In the other limit, if its carbon can also become graphite with no barrier, which may be too easy, the precursor alone first goes on depositing at 625 °C in rev-vdW-DF2. Only bare C atoms and chains become graphite, so any other fragments can jam the face, and delay that by over 100 K.", "rev-vdW-DF2": 698.0, "r²SCAN+rVV10": 723.0, "optB88-vdW": 698.0, "RPBE": 648.0}, {"member": "Ru(EtCp)(dmpd)", "note": "The cycles already deposit from 698 K in r²SCAN+rVV10 (solid C) and 673 K in optB88-vdW (solid C), and only the favouring of that solid keeps this from counting. How much of it would form wasn't calculated. At 425 °C rev-vdW-DF2 favours solid C after Ru(EtCp)(dmpd), by 0.46 eV an atom. The model keeps such atoms on top, for another dose to remove, so a real film may be less pure, or that solid. In the model all sites are alike, and each fragment and top has the best place that was found, so on this face every site can act as the step's edge, and the terraces have no paths of their own. As the precursor lands, a ligand already lets go of much of its hold on the metal, so its binding includes that, and its first barriers aren't those of the whole molecule. Whether a search finds such a form is partly chance, and can make similar precursors' binding differ by over 2 eV. The precursor's carbon has no sink in the model's main runs, so any that stays shuts the face, and limits the growth by assumption. A lack of deposition by the precursor alone, or a window's upper end, is therefore no sign that it's stable. In the other limit, if its carbon can also become graphite with no barrier, which may be too easy, the precursor alone first goes on depositing at 275 °C in rev-vdW-DF2. Only bare C atoms and chains become graphite, so any other fragments can jam the face, and delay that by over 100 K. At 425 °C in RPBE the cycles don't settle, but swing, and their mean is given. Such swings need the model's uniform layer, and may not be real.", "rev-vdW-DF2": 698.0, "r²SCAN+rVV10": 723.0, "optB88-vdW": 698.0, "RPBE": 698.0}, {"member": "Ru(EtCp)2", "note": "The cycles already deposit from 698 K in r²SCAN+rVV10 (solid C), and only the favouring of that solid keeps this from counting. How much of it would form wasn't calculated. At 425 °C rev-vdW-DF2 favours solid C after Ru(EtCp)2, by 0.43 eV an atom. The model keeps such atoms on top, for another dose to remove, so a real film may be less pure, or that solid. In the model all sites are alike, and each fragment and top has the best place that was found, so on this face every site can act as the step's edge, and the terraces have no paths of their own. As the precursor lands, a ligand already lets go of much of its hold on the metal, so its binding includes that, and its first barriers aren't those of the whole molecule. Whether a search finds such a form is partly chance, and can make similar precursors' binding differ by over 2 eV. The precursor's carbon has no sink in the model's main runs, so any that stays shuts the face, and limits the growth by assumption. A lack of deposition by the precursor alone, or a window's upper end, is therefore no sign that it's stable. In the other limit, if its carbon can also become graphite with no barrier, which may be too easy, the precursor alone first goes on depositing at 300 °C in rev-vdW-DF2. Only bare C atoms and chains become graphite, so any other fragments can jam the face, and delay that by over 100 K.", "rev-vdW-DF2": 698.0, "r²SCAN+rVV10": 723.0, "optB88-vdW": 673.0, "RPBE": 748.0}, {"member": "Ru(Me-amd)2(CO)2", "note": "With shared crowding, 573 K. How much of it would form wasn't calculated. At 325 °C rev-vdW-DF2 favours solid C after Ru(Me-amd)2(CO)2, by 0.56 eV an atom. The model keeps such atoms on top, for another dose to remove, so a real film may be less pure, or that solid. In the model all sites are alike, and each fragment and top has the best place that was found, so on this face every site can act as the step's edge, and the terraces have no paths of their own. As the precursor lands, a ligand already lets go of much of its hold on the metal, so its binding includes that, and its first barriers aren't those of the whole molecule. Whether a search finds such a form is partly chance, and can make similar precursors' binding differ by over 2 eV. The precursor's carbon has no sink in the model's main runs, so any that stays shuts the face, and limits the growth by assumption. A lack of deposition by the precursor alone, or a window's upper end, is therefore no sign that it's stable. Only bare C atoms and chains become graphite, so any other fragments can jam the face, and delay that by over 100 K. Only thresholds tell the two apart, so it may still rise in step with the dose. Such swings need the model's uniform layer, and may not be real.", "rev-vdW-DF2": 373.0, "r²SCAN+rVV10": 573.0}, {"member": "Ru(PhEt)(chd)", "note": "None up to 923 K in optB88-vdW. Perhaps lower in rev-vdW-DF2. With shared crowding, none. How much of it would form wasn't calculated. At 50 °C rev-vdW-DF2 favours solid C after Ru(PhEt)(chd), by 0.27 eV an atom. The model keeps such atoms on top, for another dose to remove, so a real film may be less pure, or that solid. In the model all sites are alike, and each fragment and top has the best place that was found, so on this face every site can act as the step's edge, and the terraces have no paths of their own. As the precursor lands, a ligand already lets go of much of its hold on the metal, so its binding includes that, and its first barriers aren't those of the whole molecule. Whether a search finds such a form is partly chance, and can make similar precursors' binding differ by over 2 eV. The precursor's carbon has no sink in the model's main runs, so any that stays shuts the face, and limits the growth by assumption. A lack of deposition by the precursor alone, or a window's upper end, is therefore no sign that it's stable. In the other limit, if its carbon can also become graphite with no barrier, which may be too easy, the precursor alone first goes on depositing at 275 °C in rev-vdW-DF2. Only bare C atoms and chains become graphite, so any other fragments can jam the face, and delay that by over 100 K. Only thresholds tell the two apart, so it may still rise in step with the dose."}, {"member": "Ru(acac)2(CO)2", "note": "None up to 923 K in RPBE. With shared crowding, 748 K. The cycles already deposit from 673 K in r²SCAN+rVV10 (solid C) and 623 K in optB88-vdW (solid C), and only the favouring of that solid keeps this from counting. How much of it would form wasn't calculated. At 400 °C rev-vdW-DF2 favours solid C after Ru(acac)2(CO)2, by 0.40 eV an atom. The model keeps such atoms on top, for another dose to remove, so a real film may be less pure, or that solid. In the model all sites are alike, and each fragment and top has the best place that was found, so on this face every site can act as the step's edge, and the terraces have no paths of their own. The precursor's carbon has no sink in the model's main runs, so any that stays shuts the face, and limits the growth by assumption. A lack of deposition by the precursor alone, or a window's upper end, is therefore no sign that it's stable. Only bare C atoms and chains become graphite, so any other fragments can jam the face, and delay that by over 100 K.", "rev-vdW-DF2": 648.0, "r²SCAN+rVV10": 698.0, "optB88-vdW": 673.0}, {"member": "Ru(acac)3", "note": "With shared crowding, 748 K. At 400 °C rev-vdW-DF2 favours solid C after Ru(acac)3, by 0.40 eV an atom. The model keeps such atoms on top, for another dose to remove, so a real film may be less pure, or that solid. In the model all sites are alike, and each fragment and top has the best place that was found, so on this face every site can act as the step's edge, and the terraces have no paths of their own. As the precursor lands, a ligand already lets go of much of its hold on the metal, so its binding includes that, and its first barriers aren't those of the whole molecule. Whether a search finds such a form is partly chance, and can make similar precursors' binding differ by over 2 eV. The precursor's carbon has no sink in the model's main runs, so any that stays shuts the face, and limits the growth by assumption. A lack of deposition by the precursor alone, or a window's upper end, is therefore no sign that it's stable. Only bare C atoms and chains become graphite, so any other fragments can jam the face, and delay that by over 100 K.", "rev-vdW-DF2": 673.0, "r²SCAN+rVV10": 698.0, "optB88-vdW": 648.0, "RPBE": 673.0}, {"member": "Ru(chd)(CO)3", "note": "None up to 923 K in rev-vdW-DF2, r²SCAN+rVV10 and optB88-vdW. How much of it would form wasn't calculated. In the model all sites are alike, and each fragment and top has the best place that was found, so on this face every site can act as the step's edge, and the terraces have no paths of their own. As the precursor lands, a ligand already lets go of much of its hold on the metal, so its binding includes that, and its first barriers aren't those of the whole molecule. Whether a search finds such a form is partly chance, and can make similar precursors' binding differ by over 2 eV. The precursor's carbon has no sink in the model's main runs, so any that stays shuts the face, and limits the growth by assumption. A lack of deposition by the precursor alone, or a window's upper end, is therefore no sign that it's stable. In the other limit, if its carbon can also become graphite with no barrier, which may be too easy, the precursor alone first goes on depositing at 50 °C in rev-vdW-DF2. Only bare C atoms and chains become graphite, so any other fragments can jam the face, and delay that by over 100 K.", "RPBE": 373.0}, {"member": "Ru(cymene)(chd)", "note": "None up to 923 K in optB88-vdW. With shared crowding, 898 K. How much of it would form wasn't calculated. At 400 °C rev-vdW-DF2 favours solid C after Ru(cymene)(chd), by 0.36 eV an atom. The model keeps such atoms on top, for another dose to remove, so a real film may be less pure, or that solid. In the model all sites are alike, and each fragment and top has the best place that was found, so on this face every site can act as the step's edge, and the terraces have no paths of their own. As the precursor lands, a ligand already lets go of much of its hold on the metal, so its binding includes that, and its first barriers aren't those of the whole molecule. Whether a search finds such a form is partly chance, and can make similar precursors' binding differ by over 2 eV. The precursor's carbon has no sink in the model's main runs, so any that stays shuts the face, and limits the growth by assumption. A lack of deposition by the precursor alone, or a window's upper end, is therefore no sign that it's stable. Only bare C atoms and chains become graphite, so any other fragments can jam the face, and delay that by over 100 K. Growth counts as self-limited at 400 to 425 and 550 to 650 °C in rev-vdW-DF2, though it's unlimited at a lower temperature. Only thresholds tell the two apart, so it may still rise in step with the dose. At 275 °C in r²SCAN+rVV10, where no growth is given, Ru starts to deposit within 200 more cycles, though perhaps not as the pure film. A functional was run so long at one temperature at most, so growth may start late at others too.", "rev-vdW-DF2": 673.0, "r²SCAN+rVV10": 673.0, "RPBE": 748.0}, {"member": "Ru(dmbd)(CO)3", "note": "How much of it would form wasn't calculated. In the model all sites are alike, and each fragment and top has the best place that was found, so on this face every site can act as the step's edge, and the terraces have no paths of their own. As the precursor lands, a ligand already lets go of much of its hold on the metal, so its binding includes that, and its first barriers aren't those of the whole molecule. Whether a search finds such a form is partly chance, and can make similar precursors' binding differ by over 2 eV. The precursor's carbon has no sink in the model's main runs, so any that stays shuts the face, and limits the growth by assumption. A lack of deposition by the precursor alone, or a window's upper end, is therefore no sign that it's stable. In the other limit, if its carbon can also become graphite with no barrier, which may be too easy, the precursor alone first goes on depositing at 200 °C in rev-vdW-DF2. Only bare C atoms and chains become graphite, so any other fragments can jam the face, and delay that by over 100 K. ", "rev-vdW-DF2": 698.0, "r²SCAN+rVV10": 723.0, "optB88-vdW": 698.0, "RPBE": 673.0}, {"member": "Ru(dmpd)2", "note": "How much of it would form wasn't calculated. At 425 °C rev-vdW-DF2 favours solid C after Ru(dmpd)2, by 0.42 eV an atom. The model keeps such atoms on top, for another dose to remove, so a real film may be less pure, or that solid. In the model all sites are alike, and each fragment and top has the best place that was found, so on this face every site can act as the step's edge, and the terraces have no paths of their own. As the precursor lands, a ligand already lets go of much of its hold on the metal, so its binding includes that, and its first barriers aren't those of the whole molecule. Whether a search finds such a form is partly chance, and can make similar precursors' binding differ by over 2 eV. The precursor's carbon has no sink in the model's main runs, so any that stays shuts the face, and limits the growth by assumption. A lack of deposition by the precursor alone, or a window's upper end, is therefore no sign that it's stable. Only bare C atoms and chains become graphite, so any other fragments can jam the face, and delay that by over 100 K. ", "rev-vdW-DF2": 698.0, "r²SCAN+rVV10": 723.0, "optB88-vdW": 698.0, "RPBE": 698.0}, {"member": "Ru(tmm)(CO)3", "note": "The cycles already deposit from 623 K in rev-vdW-DF2 (solid C), 623 K in r²SCAN+rVV10 (solid C) and 598 K in optB88-vdW (solid C), and only the favouring of that solid keeps this from counting. How much of it would form wasn't calculated. In the model all sites are alike, and each fragment and top has the best place that was found, so on this face every site can act as the step's edge, and the terraces have no paths of their own. As the precursor lands, a ligand already lets go of much of its hold on the metal, so its binding includes that, and its first barriers aren't those of the whole molecule. Whether a search finds such a form is partly chance, and can make similar precursors' binding differ by over 2 eV. The precursor's carbon has no sink in the model's main runs, so any that stays shuts the face, and limits the growth by assumption. A lack of deposition by the precursor alone, or a window's upper end, is therefore no sign that it's stable. Only bare C atoms and chains become graphite, so any other fragments can jam the face, and delay that by over 100 K.", "rev-vdW-DF2": 723.0, "r²SCAN+rVV10": 723.0, "optB88-vdW": 698.0, "RPBE": 673.0}, {"member": "RuCp2", "note": "The cycles already deposit from 698 K in r²SCAN+rVV10 (solid C) and 648 K in optB88-vdW (solid C), and only the favouring of that solid keeps this from counting. How much of it would form wasn't calculated. At 425 °C rev-vdW-DF2 favours solid C after RuCp2, by 0.49 eV an atom. The model keeps such atoms on top, for another dose to remove, so a real film may be less pure, or that solid. In the model all sites are alike, and each fragment and top has the best place that was found, so on this face every site can act as the step's edge, and the terraces have no paths of their own. As the precursor lands, a ligand already lets go of much of its hold on the metal, so its binding includes that, and its first barriers aren't those of the whole molecule. Whether a search finds such a form is partly chance, and can make similar precursors' binding differ by over 2 eV. The precursor's carbon has no sink in the model's main runs, so any that stays shuts the face, and limits the growth by assumption. A lack of deposition by the precursor alone, or a window's upper end, is therefore no sign that it's stable. In the other limit, if its carbon can also become graphite with no barrier, which may be too easy, the precursor alone first goes on depositing at 300 °C in rev-vdW-DF2. Only bare C atoms and chains become graphite, so any other fragments can jam the face, and delay that by over 100 K.", "rev-vdW-DF2": 698.0, "r²SCAN+rVV10": 723.0, "optB88-vdW": 698.0, "RPBE": 698.0}, {"member": "RuO4", "note": "With shared crowding, 698 K. The cycles already deposit from 498 K in r²SCAN+rVV10 (solid RuO2), and only the favouring of that solid keeps this from counting. How much of it would form wasn't calculated. At 300 °C rev-vdW-DF2 favours solid RuO2 after RuO4, by 0.37 eV an atom. The model keeps such atoms on top, for another dose to remove, so a real film may be less pure, or that solid. In the model all sites are alike, and each fragment and top has the best place that was found, so on this face every site can act as the step's edge, and the terraces have no paths of their own. RuO3 leaves as fast as its vapour pressure in the model allows at 425 to 650 °C in rev-vdW-DF2; 625 to 650 °C in r²SCAN+rVV10; 450 to 650 °C in optB88-vdW. That rate is an upper bound, and the pressure can be several powers of ten off, so any etching, onset or end of growth there is unsure. Up to 400 °C the film is etched as RuO3 in only some functionals (300 to 400 °C in RPBE), so that may be their error. At 300 °C that gas's vapour pressure is about 1e-9 Pa in rev-vdW-DF2, 1e-15 Pa in r²SCAN+rVV10, 1e-10 Pa in optB88-vdW and 1e3 Pa in RPBE. It's crowded by its footprint, a rough rule on which the growth can depend strongly.", "r²SCAN+rVV10": 523.0}]}, {"quantity": "the lowest temperature at which the precursor by itself goes on depositing its metal, or a carbide, nitride, oxide or phosphide of it, in K", "methods_and_checks": ["Our own mean-field simulations of thermal ALD on one face of the film, every 25 °C from 50 to 650 °C, with rate constants from plane-wave DFT: rev-vdW-DF2's structures and vibrations, and each functional's single points. Doses are 10 Pa of the precursor for 2 s and 100 Pa of each co-reactant for 10 s. optB88-vdW is close kin to rev-vdW-DF2, and RPBE has no dispersion, which can give a molecule a false barrier to landing. The model has only the film's own surface and buries free carbon only where a quantity says so, so it can miss the decomposition that ends a real window. It assumes that by-products never return, so that an uphill cycle can run, that a dose of Si or B limits itself, and that just one layer of a compound film can react in a cycle, and mixes freely. It also assumes that H and a co-reactant's own species don't crowd the precursor's, though in DFT's layers they do. Many windows rest on that, so a note gives rev-vdW-DF2's value with shared crowding where it differs. Each cycle has its own list of steps, whose choice can change a carbon-bearing precursor's growth hundreds of times, and decide whether there is any. A full layer can jam, since a step's products need their whole size in it, which can give a false lack of growth. Growth can be very sensitive to those sizes: making one residue 7% smaller cut one cycle's a hundredfold, and giving fragments that differ only in H their own sizes, in place of one, moved some onsets by over 200 K, in several functionals alike. Growth counts as the film's where it's near its composition, the precursor doesn't go on depositing with its residues, and no one foreign solid stays favoured, with over one atom a nm² of its foreign elements on the face, through all the doses (in unlimited growth, the precursor's) of the last cycle, or of most of the last ones where they swing. One usually is after some dose, so a real film may be impure. Growth doesn't count as self-limited where a longer dose of the precursor, or of a co-reactant with Al or Zn, was found to raise the deposit steeply, to several layers. All four functionals put every checked deposition from a halide, a carbonyl or RuO4 too far uphill, by about half of its enthalpy's mean size, so a lack of growth, or etching, may be false even where they agree. This model missed our pass mark against published processes (70% of each outcome right, and temperatures within 50 K, better than guessing their median and 75% in order). So did an earlier version, whose cases guided its changes. It ran at its own doses, on flat faces, and is fitted to no case, but wasn't built blind to any. Growth counted, self-limited or not, at any temperature that the paper tried, unless one foreign solid stayed favoured. The figures are rev-vdW-DF2's. Its new cases are too few for a pass. Of 6 processes that grew the metal, it grew it in 3, but all of those are just old cases with one more dose. In 6 that grew an oxide or a nitride, it grew no metal, but nothing else either. For 7 precursors, its temperatures of decomposition were a mean 219 K from the published ones (42% of the absolute temperature; +162 K with its sign), or 120 K (23%; +40 K) if their carbon can become graphite, against 85 K for guessing their median. Many of the published ones are only upper bounds, and one is disputed. On the old cases, which are no test of the changes, it grew the metal in 19 of the 24 that did (RPBE in 4, and rev-vdW-DF2 in 2 if every adsorbate crowds every other), and wrongly in 3 of the 11 that didn't. It was off by 78 K (16%; +58 K) in 18 lowest reported temperatures of growth, against 47 K for guessing, and by 267 K (50%; +255 K) in 8 of decomposition, or 126 K (24%; +37 K) with graphite, against 86 K. Temperatures outside 50 to 650 °C count as those ends, and without graphite 9 of the 15 precursors didn't decompose below 650 °C. Most of the processes that grew the metal burn the ligands of Ru, Rh or Ir, and none confirms the model's growth from a chloride, or of a silicide or an aluminide. The model also missed our pass mark on published processes for Co, Cu, Ni, Pt, W and four nitrides, with no silicide or aluminide among them. They were listed beforehand, but the model was then changed after runs on closely related cycles, and a few weren't calculated. In rev-vdW-DF2 it grew the metal in 13 of 15 that did (7 if every adsorbate crowds every other, and 4 in RPBE), though two of those were only a Cu precursor's own decomposition. The count stayed at 13 until more of nitrogen's steps were added, which made it 14, but that came after these results had been seen, so the gain is no test. It grew the metal in just 2 of 12 more that had been set aside as poorer tests. It grew a conducting nitride in 2 of 10 that did, and only from 450 °C. Of 28 that gave an oxide, another nitride or nothing, it wrongly grew the conductor in 11 (4 with that crowding), and nothing in 14. With O₂ or O₃ as the only co-reactant, all 12 processes of Co, Cu, Ni and W really gave oxides, but it gave the metal in 7. It was off by a mean 122 K (23% of the absolute temperature; +89 K with its sign) in 11 lowest reported temperatures of growth, most of all on the nitrides, against 79 K for guessing their median. In 11 temperatures of decomposition, many only bounds and none on Cu or Ni, it was off by 264 K (51%; +264 K), or 135 K (26%; +84 K) with graphite, against 66 K. Those figures count as 650 °C the 2 that didn't grow below that, and the 7 that didn't decompose (1 with graphite)."], "members": [{"member": "Ru(C2H5)Cp(CO)2", "note": "No temperature can be given in rev-vdW-DF2, r²SCAN+rVV10, optB88-vdW and RPBE. In the model all sites are alike, and each fragment and top has the best place that was found, so on this face every site can act as the step's edge, and the terraces have no paths of their own. As the precursor lands, a ligand already lets go of much of its hold on the metal, so its binding includes that, and its first barriers aren't those of the whole molecule. Whether a search finds such a form is partly chance, and can make similar precursors' binding differ by over 2 eV. The precursor's carbon has no sink in the model's main runs, so any that stays shuts the face, and limits the growth by assumption. A lack of deposition by the precursor alone, or a window's upper end, is therefore no sign that it's stable. In the other limit, if its carbon can also become graphite with no barrier, which may be too easy, the precursor alone first goes on depositing at 300 °C in rev-vdW-DF2. Only bare C atoms and chains become graphite, so any other fragments can jam the face, and delay that by over 100 K."}, {"member": "Ru(C6H6)(chd)", "note": "No temperature can be given in rev-vdW-DF2, r²SCAN+rVV10, optB88-vdW and RPBE. In the model all sites are alike, and each fragment and top has the best place that was found, so on this face every site can act as the step's edge, and the terraces have no paths of their own. As the precursor lands, a ligand already lets go of much of its hold on the metal, so its binding includes that, and its first barriers aren't those of the whole molecule. Whether a search finds such a form is partly chance, and can make similar precursors' binding differ by over 2 eV. The precursor's carbon has no sink in the model's main runs, so any that stays shuts the face, and limits the growth by assumption. A lack of deposition by the precursor alone, or a window's upper end, is therefore no sign that it's stable. In the other limit, if its carbon can also become graphite with no barrier, which may be too easy, the precursor alone first goes on depositing at 300 °C in rev-vdW-DF2. Only bare C atoms and chains become graphite, so any other fragments can jam the face, and delay that by over 100 K."}, {"member": "Ru(CH2CHCHCH2)(PhEt)", "note": "No temperature can be given in rev-vdW-DF2, r²SCAN+rVV10, optB88-vdW and RPBE. In the model all sites are alike, and each fragment and top has the best place that was found, so on this face every site can act as the step's edge, and the terraces have no paths of their own. As the precursor lands, a ligand already lets go of much of its hold on the metal, so its binding includes that, and its first barriers aren't those of the whole molecule. Whether a search finds such a form is partly chance, and can make similar precursors' binding differ by over 2 eV. The precursor's carbon has no sink in the model's main runs, so any that stays shuts the face, and limits the growth by assumption. A lack of deposition by the precursor alone, or a window's upper end, is therefore no sign that it's stable. In the other limit, if its carbon can also become graphite with no barrier, which may be too easy, the precursor alone first goes on depositing at 625 °C in rev-vdW-DF2. Only bare C atoms and chains become graphite, so any other fragments can jam the face, and delay that by over 100 K."}, {"member": "Ru(EtCp)(dmpd)", "note": "No temperature can be given in rev-vdW-DF2, r²SCAN+rVV10, optB88-vdW and RPBE. In the model all sites are alike, and each fragment and top has the best place that was found, so on this face every site can act as the step's edge, and the terraces have no paths of their own. As the precursor lands, a ligand already lets go of much of its hold on the metal, so its binding includes that, and its first barriers aren't those of the whole molecule. Whether a search finds such a form is partly chance, and can make similar precursors' binding differ by over 2 eV. The precursor's carbon has no sink in the model's main runs, so any that stays shuts the face, and limits the growth by assumption. A lack of deposition by the precursor alone, or a window's upper end, is therefore no sign that it's stable. In the other limit, if its carbon can also become graphite with no barrier, which may be too easy, the precursor alone first goes on depositing at 275 °C in rev-vdW-DF2. Only bare C atoms and chains become graphite, so any other fragments can jam the face, and delay that by over 100 K."}, {"member": "Ru(EtCp)2", "note": "No temperature can be given in rev-vdW-DF2, r²SCAN+rVV10, optB88-vdW and RPBE. In the model all sites are alike, and each fragment and top has the best place that was found, so on this face every site can act as the step's edge, and the terraces have no paths of their own. As the precursor lands, a ligand already lets go of much of its hold on the metal, so its binding includes that, and its first barriers aren't those of the whole molecule. Whether a search finds such a form is partly chance, and can make similar precursors' binding differ by over 2 eV. The precursor's carbon has no sink in the model's main runs, so any that stays shuts the face, and limits the growth by assumption. A lack of deposition by the precursor alone, or a window's upper end, is therefore no sign that it's stable. In the other limit, if its carbon can also become graphite with no barrier, which may be too easy, the precursor alone first goes on depositing at 300 °C in rev-vdW-DF2. Only bare C atoms and chains become graphite, so any other fragments can jam the face, and delay that by over 100 K."}, {"member": "Ru(Me-amd)2(CO)2", "note": "No temperature can be given in rev-vdW-DF2, r²SCAN+rVV10 and optB88-vdW. In the model all sites are alike, and each fragment and top has the best place that was found, so on this face every site can act as the step's edge, and the terraces have no paths of their own. As the precursor lands, a ligand already lets go of much of its hold on the metal, so its binding includes that, and its first barriers aren't those of the whole molecule. Whether a search finds such a form is partly chance, and can make similar precursors' binding differ by over 2 eV. The precursor's carbon has no sink in the model's main runs, so any that stays shuts the face, and limits the growth by assumption. A lack of deposition by the precursor alone, or a window's upper end, is therefore no sign that it's stable. Only bare C atoms and chains become graphite, so any other fragments can jam the face, and delay that by over 100 K."}, {"member": "Ru(PhEt)(chd)", "note": "No temperature can be given in rev-vdW-DF2. In the model all sites are alike, and each fragment and top has the best place that was found, so on this face every site can act as the step's edge, and the terraces have no paths of their own. As the precursor lands, a ligand already lets go of much of its hold on the metal, so its binding includes that, and its first barriers aren't those of the whole molecule. Whether a search finds such a form is partly chance, and can make similar precursors' binding differ by over 2 eV. The precursor's carbon has no sink in the model's main runs, so any that stays shuts the face, and limits the growth by assumption. A lack of deposition by the precursor alone, or a window's upper end, is therefore no sign that it's stable. In the other limit, if its carbon can also become graphite with no barrier, which may be too easy, the precursor alone first goes on depositing at 275 °C in rev-vdW-DF2. Only bare C atoms and chains become graphite, so any other fragments can jam the face, and delay that by over 100 K.", "optB88-vdW": 423.0}, {"member": "Ru(acac)2(CO)2", "note": "No temperature can be given in rev-vdW-DF2, r²SCAN+rVV10, optB88-vdW and RPBE. In the model all sites are alike, and each fragment and top has the best place that was found, so on this face every site can act as the step's edge, and the terraces have no paths of their own. The precursor's carbon has no sink in the model's main runs, so any that stays shuts the face, and limits the growth by assumption. A lack of deposition by the precursor alone, or a window's upper end, is therefore no sign that it's stable. Only bare C atoms and chains become graphite, so any other fragments can jam the face, and delay that by over 100 K."}, {"member": "Ru(acac)3", "note": "No temperature can be given in rev-vdW-DF2, r²SCAN+rVV10, optB88-vdW and RPBE. In the model all sites are alike, and each fragment and top has the best place that was found, so on this face every site can act as the step's edge, and the terraces have no paths of their own. As the precursor lands, a ligand already lets go of much of its hold on the metal, so its binding includes that, and its first barriers aren't those of the whole molecule. Whether a search finds such a form is partly chance, and can make similar precursors' binding differ by over 2 eV. The precursor's carbon has no sink in the model's main runs, so any that stays shuts the face, and limits the growth by assumption. A lack of deposition by the precursor alone, or a window's upper end, is therefore no sign that it's stable. Only bare C atoms and chains become graphite, so any other fragments can jam the face, and delay that by over 100 K."}, {"member": "Ru(chd)(CO)3", "note": "Perhaps lower in rev-vdW-DF2, optB88-vdW and RPBE. In the model all sites are alike, and each fragment and top has the best place that was found, so on this face every site can act as the step's edge, and the terraces have no paths of their own. As the precursor lands, a ligand already lets go of much of its hold on the metal, so its binding includes that, and its first barriers aren't those of the whole molecule. Whether a search finds such a form is partly chance, and can make similar precursors' binding differ by over 2 eV. The precursor's carbon has no sink in the model's main runs, so any that stays shuts the face, and limits the growth by assumption. A lack of deposition by the precursor alone, or a window's upper end, is therefore no sign that it's stable. In the other limit, if its carbon can also become graphite with no barrier, which may be too easy, the precursor alone first goes on depositing at 50 °C in rev-vdW-DF2. Only bare C atoms and chains become graphite, so any other fragments can jam the face, and delay that by over 100 K."}, {"member": "Ru(cymene)(chd)", "note": "No temperature can be given in rev-vdW-DF2 and r²SCAN+rVV10. With shared crowding, 423 K. In the model all sites are alike, and each fragment and top has the best place that was found, so on this face every site can act as the step's edge, and the terraces have no paths of their own. As the precursor lands, a ligand already lets go of much of its hold on the metal, so its binding includes that, and its first barriers aren't those of the whole molecule. Whether a search finds such a form is partly chance, and can make similar precursors' binding differ by over 2 eV. The precursor's carbon has no sink in the model's main runs, so any that stays shuts the face, and limits the growth by assumption. A lack of deposition by the precursor alone, or a window's upper end, is therefore no sign that it's stable. Only bare C atoms and chains become graphite, so any other fragments can jam the face, and delay that by over 100 K.", "optB88-vdW": 448.0}, {"member": "Ru(dmbd)(CO)3", "note": "No temperature can be given in rev-vdW-DF2, r²SCAN+rVV10, optB88-vdW and RPBE. In the model all sites are alike, and each fragment and top has the best place that was found, so on this face every site can act as the step's edge, and the terraces have no paths of their own. As the precursor lands, a ligand already lets go of much of its hold on the metal, so its binding includes that, and its first barriers aren't those of the whole molecule. Whether a search finds such a form is partly chance, and can make similar precursors' binding differ by over 2 eV. The precursor's carbon has no sink in the model's main runs, so any that stays shuts the face, and limits the growth by assumption. A lack of deposition by the precursor alone, or a window's upper end, is therefore no sign that it's stable. In the other limit, if its carbon can also become graphite with no barrier, which may be too easy, the precursor alone first goes on depositing at 200 °C in rev-vdW-DF2. Only bare C atoms and chains become graphite, so any other fragments can jam the face, and delay that by over 100 K."}, {"member": "Ru(dmpd)2", "note": "No temperature can be given in rev-vdW-DF2, r²SCAN+rVV10, optB88-vdW and RPBE. In the model all sites are alike, and each fragment and top has the best place that was found, so on this face every site can act as the step's edge, and the terraces have no paths of their own. As the precursor lands, a ligand already lets go of much of its hold on the metal, so its binding includes that, and its first barriers aren't those of the whole molecule. Whether a search finds such a form is partly chance, and can make similar precursors' binding differ by over 2 eV. The precursor's carbon has no sink in the model's main runs, so any that stays shuts the face, and limits the growth by assumption. A lack of deposition by the precursor alone, or a window's upper end, is therefore no sign that it's stable. Only bare C atoms and chains become graphite, so any other fragments can jam the face, and delay that by over 100 K."}, {"member": "Ru(tmm)(CO)3", "note": "No temperature can be given in rev-vdW-DF2, r²SCAN+rVV10, optB88-vdW and RPBE. In the model all sites are alike, and each fragment and top has the best place that was found, so on this face every site can act as the step's edge, and the terraces have no paths of their own. As the precursor lands, a ligand already lets go of much of its hold on the metal, so its binding includes that, and its first barriers aren't those of the whole molecule. Whether a search finds such a form is partly chance, and can make similar precursors' binding differ by over 2 eV. The precursor's carbon has no sink in the model's main runs, so any that stays shuts the face, and limits the growth by assumption. A lack of deposition by the precursor alone, or a window's upper end, is therefore no sign that it's stable. Only bare C atoms and chains become graphite, so any other fragments can jam the face, and delay that by over 100 K."}, {"member": "RuCp2", "note": "No temperature can be given in rev-vdW-DF2, r²SCAN+rVV10, optB88-vdW and RPBE. In the model all sites are alike, and each fragment and top has the best place that was found, so on this face every site can act as the step's edge, and the terraces have no paths of their own. As the precursor lands, a ligand already lets go of much of its hold on the metal, so its binding includes that, and its first barriers aren't those of the whole molecule. Whether a search finds such a form is partly chance, and can make similar precursors' binding differ by over 2 eV. The precursor's carbon has no sink in the model's main runs, so any that stays shuts the face, and limits the growth by assumption. A lack of deposition by the precursor alone, or a window's upper end, is therefore no sign that it's stable. In the other limit, if its carbon can also become graphite with no barrier, which may be too easy, the precursor alone first goes on depositing at 300 °C in rev-vdW-DF2. Only bare C atoms and chains become graphite, so any other fragments can jam the face, and delay that by over 100 K."}, {"member": "RuO4", "note": "None up to 923 K in RPBE. In the model all sites are alike, and each fragment and top has the best place that was found, so on this face every site can act as the step's edge, and the terraces have no paths of their own. RuO3 leaves as fast as its vapour pressure in the model allows at 425 to 650 °C in rev-vdW-DF2; 625 to 650 °C in r²SCAN+rVV10; 450 to 650 °C in optB88-vdW. That rate is an upper bound, and the pressure can be several powers of ten off, so any etching, onset or end of growth there is unsure. It's crowded by its footprint, a rough rule on which the growth can depend strongly.", "rev-vdW-DF2": 648.0, "r²SCAN+rVV10": 698.0, "optB88-vdW": 648.0}]}, {"quantity": "the lowest temperature at which one dose of the precursor by itself leaves a C atom a nm² in broken ligands, in K", "methods_and_checks": ["Our own mean-field simulations of thermal ALD on one face of the film, every 25 °C from 50 to 650 °C, with rate constants from plane-wave DFT: rev-vdW-DF2's structures and vibrations, and each functional's single points. Doses are 10 Pa of the precursor for 2 s and 100 Pa of each co-reactant for 10 s. optB88-vdW is close kin to rev-vdW-DF2, and RPBE has no dispersion, which can give a molecule a false barrier to landing. The model has only the film's own surface and buries free carbon only where a quantity says so, so it can miss the decomposition that ends a real window. It assumes that by-products never return, so that an uphill cycle can run, that a dose of Si or B limits itself, and that just one layer of a compound film can react in a cycle, and mixes freely. It also assumes that H and a co-reactant's own species don't crowd the precursor's, though in DFT's layers they do. Many windows rest on that, so a note gives rev-vdW-DF2's value with shared crowding where it differs. Each cycle has its own list of steps, whose choice can change a carbon-bearing precursor's growth hundreds of times, and decide whether there is any. A full layer can jam, since a step's products need their whole size in it, which can give a false lack of growth. Growth can be very sensitive to those sizes: making one residue 7% smaller cut one cycle's a hundredfold, and giving fragments that differ only in H their own sizes, in place of one, moved some onsets by over 200 K, in several functionals alike. Growth counts as the film's where it's near its composition, the precursor doesn't go on depositing with its residues, and no one foreign solid stays favoured, with over one atom a nm² of its foreign elements on the face, through all the doses (in unlimited growth, the precursor's) of the last cycle, or of most of the last ones where they swing. One usually is after some dose, so a real film may be impure. Growth doesn't count as self-limited where a longer dose of the precursor, or of a co-reactant with Al or Zn, was found to raise the deposit steeply, to several layers. All four functionals put every checked deposition from a halide, a carbonyl or RuO4 too far uphill, by about half of its enthalpy's mean size, so a lack of growth, or etching, may be false even where they agree. This model missed our pass mark against published processes (70% of each outcome right, and temperatures within 50 K, better than guessing their median and 75% in order). So did an earlier version, whose cases guided its changes. It ran at its own doses, on flat faces, and is fitted to no case, but wasn't built blind to any. Growth counted, self-limited or not, at any temperature that the paper tried, unless one foreign solid stayed favoured. The figures are rev-vdW-DF2's. Its new cases are too few for a pass. Of 6 processes that grew the metal, it grew it in 3, but all of those are just old cases with one more dose. In 6 that grew an oxide or a nitride, it grew no metal, but nothing else either. For 7 precursors, its temperatures of decomposition were a mean 219 K from the published ones (42% of the absolute temperature; +162 K with its sign), or 120 K (23%; +40 K) if their carbon can become graphite, against 85 K for guessing their median. Many of the published ones are only upper bounds, and one is disputed. On the old cases, which are no test of the changes, it grew the metal in 19 of the 24 that did (RPBE in 4, and rev-vdW-DF2 in 2 if every adsorbate crowds every other), and wrongly in 3 of the 11 that didn't. It was off by 78 K (16%; +58 K) in 18 lowest reported temperatures of growth, against 47 K for guessing, and by 267 K (50%; +255 K) in 8 of decomposition, or 126 K (24%; +37 K) with graphite, against 86 K. Temperatures outside 50 to 650 °C count as those ends, and without graphite 9 of the 15 precursors didn't decompose below 650 °C. Most of the processes that grew the metal burn the ligands of Ru, Rh or Ir, and none confirms the model's growth from a chloride, or of a silicide or an aluminide. The model also missed our pass mark on published processes for Co, Cu, Ni, Pt, W and four nitrides, with no silicide or aluminide among them. They were listed beforehand, but the model was then changed after runs on closely related cycles, and a few weren't calculated. In rev-vdW-DF2 it grew the metal in 13 of 15 that did (7 if every adsorbate crowds every other, and 4 in RPBE), though two of those were only a Cu precursor's own decomposition. The count stayed at 13 until more of nitrogen's steps were added, which made it 14, but that came after these results had been seen, so the gain is no test. It grew the metal in just 2 of 12 more that had been set aside as poorer tests. It grew a conducting nitride in 2 of 10 that did, and only from 450 °C. Of 28 that gave an oxide, another nitride or nothing, it wrongly grew the conductor in 11 (4 with that crowding), and nothing in 14. With O₂ or O₃ as the only co-reactant, all 12 processes of Co, Cu, Ni and W really gave oxides, but it gave the metal in 7. It was off by a mean 122 K (23% of the absolute temperature; +89 K with its sign) in 11 lowest reported temperatures of growth, most of all on the nitrides, against 79 K for guessing their median. In 11 temperatures of decomposition, many only bounds and none on Cu or Ni, it was off by 264 K (51%; +264 K), or 135 K (26%; +84 K) with graphite, against 66 K. Those figures count as 650 °C the 2 that didn't grow below that, and the 7 that didn't decompose (1 with graphite)."], "members": [{"member": "Ru(C2H5)Cp(CO)2", "note": "Perhaps lower in rev-vdW-DF2, r²SCAN+rVV10, optB88-vdW and RPBE. In the model all sites are alike, and each fragment and top has the best place that was found, so on this face every site can act as the step's edge, and the terraces have no paths of their own. As the precursor lands, a ligand already lets go of much of its hold on the metal, so its binding includes that, and its first barriers aren't those of the whole molecule. Whether a search finds such a form is partly chance, and can make similar precursors' binding differ by over 2 eV. The precursor's carbon has no sink in the model's main runs, so any that stays shuts the face, and limits the growth by assumption. A lack of deposition by the precursor alone, or a window's upper end, is therefore no sign that it's stable. In the other limit, if its carbon can also become graphite with no barrier, which may be too easy, the precursor alone first goes on depositing at 300 °C in rev-vdW-DF2. Only bare C atoms and chains become graphite, so any other fragments can jam the face, and delay that by over 100 K."}, {"member": "Ru(C6H6)(chd)", "note": "Perhaps lower in rev-vdW-DF2, r²SCAN+rVV10 and optB88-vdW. In the model all sites are alike, and each fragment and top has the best place that was found, so on this face every site can act as the step's edge, and the terraces have no paths of their own. As the precursor lands, a ligand already lets go of much of its hold on the metal, so its binding includes that, and its first barriers aren't those of the whole molecule. Whether a search finds such a form is partly chance, and can make similar precursors' binding differ by over 2 eV. The precursor's carbon has no sink in the model's main runs, so any that stays shuts the face, and limits the growth by assumption. A lack of deposition by the precursor alone, or a window's upper end, is therefore no sign that it's stable. In the other limit, if its carbon can also become graphite with no barrier, which may be too easy, the precursor alone first goes on depositing at 300 °C in rev-vdW-DF2. Only bare C atoms and chains become graphite, so any other fragments can jam the face, and delay that by over 100 K.", "RPBE": 373.0}, {"member": "Ru(CH2CHCHCH2)(PhEt)", "note": "Perhaps lower in rev-vdW-DF2, r²SCAN+rVV10, optB88-vdW and RPBE. In the model all sites are alike, and each fragment and top has the best place that was found, so on this face every site can act as the step's edge, and the terraces have no paths of their own. As the precursor lands, a ligand already lets go of much of its hold on the metal, so its binding includes that, and its first barriers aren't those of the whole molecule. Whether a search finds such a form is partly chance, and can make similar precursors' binding differ by over 2 eV. The precursor's carbon has no sink in the model's main runs, so any that stays shuts the face, and limits the growth by assumption. A lack of deposition by the precursor alone, or a window's upper end, is therefore no sign that it's stable. In the other limit, if its carbon can also become graphite with no barrier, which may be too easy, the precursor alone first goes on depositing at 625 °C in rev-vdW-DF2. Only bare C atoms and chains become graphite, so any other fragments can jam the face, and delay that by over 100 K."}, {"member": "Ru(EtCp)(dmpd)", "note": "Perhaps lower in rev-vdW-DF2, r²SCAN+rVV10, optB88-vdW and RPBE. In the model all sites are alike, and each fragment and top has the best place that was found, so on this face every site can act as the step's edge, and the terraces have no paths of their own. As the precursor lands, a ligand already lets go of much of its hold on the metal, so its binding includes that, and its first barriers aren't those of the whole molecule. Whether a search finds such a form is partly chance, and can make similar precursors' binding differ by over 2 eV. The precursor's carbon has no sink in the model's main runs, so any that stays shuts the face, and limits the growth by assumption. A lack of deposition by the precursor alone, or a window's upper end, is therefore no sign that it's stable. In the other limit, if its carbon can also become graphite with no barrier, which may be too easy, the precursor alone first goes on depositing at 275 °C in rev-vdW-DF2. Only bare C atoms and chains become graphite, so any other fragments can jam the face, and delay that by over 100 K."}, {"member": "Ru(EtCp)2", "note": "Perhaps lower in rev-vdW-DF2, r²SCAN+rVV10 and optB88-vdW. In the model all sites are alike, and each fragment and top has the best place that was found, so on this face every site can act as the step's edge, and the terraces have no paths of their own. As the precursor lands, a ligand already lets go of much of its hold on the metal, so its binding includes that, and its first barriers aren't those of the whole molecule. Whether a search finds such a form is partly chance, and can make similar precursors' binding differ by over 2 eV. The precursor's carbon has no sink in the model's main runs, so any that stays shuts the face, and limits the growth by assumption. A lack of deposition by the precursor alone, or a window's upper end, is therefore no sign that it's stable. In the other limit, if its carbon can also become graphite with no barrier, which may be too easy, the precursor alone first goes on depositing at 300 °C in rev-vdW-DF2. Only bare C atoms and chains become graphite, so any other fragments can jam the face, and delay that by over 100 K."}, {"member": "Ru(Me-amd)2(CO)2", "note": "Perhaps lower in rev-vdW-DF2, r²SCAN+rVV10, optB88-vdW and RPBE. In the model all sites are alike, and each fragment and top has the best place that was found, so on this face every site can act as the step's edge, and the terraces have no paths of their own. As the precursor lands, a ligand already lets go of much of its hold on the metal, so its binding includes that, and its first barriers aren't those of the whole molecule. Whether a search finds such a form is partly chance, and can make similar precursors' binding differ by over 2 eV. The precursor's carbon has no sink in the model's main runs, so any that stays shuts the face, and limits the growth by assumption. A lack of deposition by the precursor alone, or a window's upper end, is therefore no sign that it's stable. Only bare C atoms and chains become graphite, so any other fragments can jam the face, and delay that by over 100 K."}, {"member": "Ru(PhEt)(chd)", "note": "Perhaps lower in rev-vdW-DF2, r²SCAN+rVV10, optB88-vdW and RPBE. In the model all sites are alike, and each fragment and top has the best place that was found, so on this face every site can act as the step's edge, and the terraces have no paths of their own. As the precursor lands, a ligand already lets go of much of its hold on the metal, so its binding includes that, and its first barriers aren't those of the whole molecule. Whether a search finds such a form is partly chance, and can make similar precursors' binding differ by over 2 eV. The precursor's carbon has no sink in the model's main runs, so any that stays shuts the face, and limits the growth by assumption. A lack of deposition by the precursor alone, or a window's upper end, is therefore no sign that it's stable. In the other limit, if its carbon can also become graphite with no barrier, which may be too easy, the precursor alone first goes on depositing at 275 °C in rev-vdW-DF2. Only bare C atoms and chains become graphite, so any other fragments can jam the face, and delay that by over 100 K."}, {"member": "Ru(acac)2(CO)2", "note": "Perhaps lower in rev-vdW-DF2, r²SCAN+rVV10, optB88-vdW and RPBE. In the model all sites are alike, and each fragment and top has the best place that was found, so on this face every site can act as the step's edge, and the terraces have no paths of their own. The precursor's carbon has no sink in the model's main runs, so any that stays shuts the face, and limits the growth by assumption. A lack of deposition by the precursor alone, or a window's upper end, is therefore no sign that it's stable. Only bare C atoms and chains become graphite, so any other fragments can jam the face, and delay that by over 100 K."}, {"member": "Ru(acac)3", "note": "Perhaps lower in rev-vdW-DF2, r²SCAN+rVV10, optB88-vdW and RPBE. In the model all sites are alike, and each fragment and top has the best place that was found, so on this face every site can act as the step's edge, and the terraces have no paths of their own. As the precursor lands, a ligand already lets go of much of its hold on the metal, so its binding includes that, and its first barriers aren't those of the whole molecule. Whether a search finds such a form is partly chance, and can make similar precursors' binding differ by over 2 eV. The precursor's carbon has no sink in the model's main runs, so any that stays shuts the face, and limits the growth by assumption. A lack of deposition by the precursor alone, or a window's upper end, is therefore no sign that it's stable. Only bare C atoms and chains become graphite, so any other fragments can jam the face, and delay that by over 100 K."}, {"member": "Ru(chd)(CO)3", "note": "In the model all sites are alike, and each fragment and top has the best place that was found, so on this face every site can act as the step's edge, and the terraces have no paths of their own. As the precursor lands, a ligand already lets go of much of its hold on the metal, so its binding includes that, and its first barriers aren't those of the whole molecule. Whether a search finds such a form is partly chance, and can make similar precursors' binding differ by over 2 eV. The precursor's carbon has no sink in the model's main runs, so any that stays shuts the face, and limits the growth by assumption. A lack of deposition by the precursor alone, or a window's upper end, is therefore no sign that it's stable. In the other limit, if its carbon can also become graphite with no barrier, which may be too easy, the precursor alone first goes on depositing at 50 °C in rev-vdW-DF2. Only bare C atoms and chains become graphite, so any other fragments can jam the face, and delay that by over 100 K.", "optB88-vdW": 373.0}, {"member": "Ru(cymene)(chd)", "note": "Perhaps lower in rev-vdW-DF2, r²SCAN+rVV10, optB88-vdW and RPBE. In the model all sites are alike, and each fragment and top has the best place that was found, so on this face every site can act as the step's edge, and the terraces have no paths of their own. As the precursor lands, a ligand already lets go of much of its hold on the metal, so its binding includes that, and its first barriers aren't those of the whole molecule. Whether a search finds such a form is partly chance, and can make similar precursors' binding differ by over 2 eV. The precursor's carbon has no sink in the model's main runs, so any that stays shuts the face, and limits the growth by assumption. A lack of deposition by the precursor alone, or a window's upper end, is therefore no sign that it's stable. Only bare C atoms and chains become graphite, so any other fragments can jam the face, and delay that by over 100 K."}, {"member": "Ru(dmbd)(CO)3", "note": "Perhaps lower in rev-vdW-DF2, r²SCAN+rVV10, optB88-vdW and RPBE. In the model all sites are alike, and each fragment and top has the best place that was found, so on this face every site can act as the step's edge, and the terraces have no paths of their own. As the precursor lands, a ligand already lets go of much of its hold on the metal, so its binding includes that, and its first barriers aren't those of the whole molecule. Whether a search finds such a form is partly chance, and can make similar precursors' binding differ by over 2 eV. The precursor's carbon has no sink in the model's main runs, so any that stays shuts the face, and limits the growth by assumption. A lack of deposition by the precursor alone, or a window's upper end, is therefore no sign that it's stable. In the other limit, if its carbon can also become graphite with no barrier, which may be too easy, the precursor alone first goes on depositing at 200 °C in rev-vdW-DF2. Only bare C atoms and chains become graphite, so any other fragments can jam the face, and delay that by over 100 K."}, {"member": "Ru(dmpd)2", "note": "Perhaps lower in rev-vdW-DF2, r²SCAN+rVV10, optB88-vdW and RPBE. In the model all sites are alike, and each fragment and top has the best place that was found, so on this face every site can act as the step's edge, and the terraces have no paths of their own. As the precursor lands, a ligand already lets go of much of its hold on the metal, so its binding includes that, and its first barriers aren't those of the whole molecule. Whether a search finds such a form is partly chance, and can make similar precursors' binding differ by over 2 eV. The precursor's carbon has no sink in the model's main runs, so any that stays shuts the face, and limits the growth by assumption. A lack of deposition by the precursor alone, or a window's upper end, is therefore no sign that it's stable. Only bare C atoms and chains become graphite, so any other fragments can jam the face, and delay that by over 100 K."}, {"member": "Ru(tmm)(CO)3", "note": "Perhaps lower in rev-vdW-DF2, r²SCAN+rVV10, optB88-vdW and RPBE. In the model all sites are alike, and each fragment and top has the best place that was found, so on this face every site can act as the step's edge, and the terraces have no paths of their own. As the precursor lands, a ligand already lets go of much of its hold on the metal, so its binding includes that, and its first barriers aren't those of the whole molecule. Whether a search finds such a form is partly chance, and can make similar precursors' binding differ by over 2 eV. The precursor's carbon has no sink in the model's main runs, so any that stays shuts the face, and limits the growth by assumption. A lack of deposition by the precursor alone, or a window's upper end, is therefore no sign that it's stable. Only bare C atoms and chains become graphite, so any other fragments can jam the face, and delay that by over 100 K."}, {"member": "RuCp2", "note": "Perhaps lower in rev-vdW-DF2, r²SCAN+rVV10, optB88-vdW and RPBE. In the model all sites are alike, and each fragment and top has the best place that was found, so on this face every site can act as the step's edge, and the terraces have no paths of their own. As the precursor lands, a ligand already lets go of much of its hold on the metal, so its binding includes that, and its first barriers aren't those of the whole molecule. Whether a search finds such a form is partly chance, and can make similar precursors' binding differ by over 2 eV. The precursor's carbon has no sink in the model's main runs, so any that stays shuts the face, and limits the growth by assumption. A lack of deposition by the precursor alone, or a window's upper end, is therefore no sign that it's stable. In the other limit, if its carbon can also become graphite with no barrier, which may be too easy, the precursor alone first goes on depositing at 300 °C in rev-vdW-DF2. Only bare C atoms and chains become graphite, so any other fragments can jam the face, and delay that by over 100 K."}]}, {"quantity": "the lowest temperature at which the precursor by itself goes on depositing if its carbon can also become graphite with no barrier, in K", "methods_and_checks": ["Our own mean-field simulations of thermal ALD on one face of the film, every 25 °C from 50 to 650 °C, with rate constants from plane-wave DFT: rev-vdW-DF2's structures and vibrations, and each functional's single points. Doses are 10 Pa of the precursor for 2 s and 100 Pa of each co-reactant for 10 s. optB88-vdW is close kin to rev-vdW-DF2, and RPBE has no dispersion, which can give a molecule a false barrier to landing. The model has only the film's own surface and buries free carbon only where a quantity says so, so it can miss the decomposition that ends a real window. It assumes that by-products never return, so that an uphill cycle can run, that a dose of Si or B limits itself, and that just one layer of a compound film can react in a cycle, and mixes freely. It also assumes that H and a co-reactant's own species don't crowd the precursor's, though in DFT's layers they do. Many windows rest on that, so a note gives rev-vdW-DF2's value with shared crowding where it differs. Each cycle has its own list of steps, whose choice can change a carbon-bearing precursor's growth hundreds of times, and decide whether there is any. A full layer can jam, since a step's products need their whole size in it, which can give a false lack of growth. Growth can be very sensitive to those sizes: making one residue 7% smaller cut one cycle's a hundredfold, and giving fragments that differ only in H their own sizes, in place of one, moved some onsets by over 200 K, in several functionals alike. Growth counts as the film's where it's near its composition, the precursor doesn't go on depositing with its residues, and no one foreign solid stays favoured, with over one atom a nm² of its foreign elements on the face, through all the doses (in unlimited growth, the precursor's) of the last cycle, or of most of the last ones where they swing. One usually is after some dose, so a real film may be impure. Growth doesn't count as self-limited where a longer dose of the precursor, or of a co-reactant with Al or Zn, was found to raise the deposit steeply, to several layers. All four functionals put every checked deposition from a halide, a carbonyl or RuO4 too far uphill, by about half of its enthalpy's mean size, so a lack of growth, or etching, may be false even where they agree. This model missed our pass mark against published processes (70% of each outcome right, and temperatures within 50 K, better than guessing their median and 75% in order). So did an earlier version, whose cases guided its changes. It ran at its own doses, on flat faces, and is fitted to no case, but wasn't built blind to any. Growth counted, self-limited or not, at any temperature that the paper tried, unless one foreign solid stayed favoured. The figures are rev-vdW-DF2's. Its new cases are too few for a pass. Of 6 processes that grew the metal, it grew it in 3, but all of those are just old cases with one more dose. In 6 that grew an oxide or a nitride, it grew no metal, but nothing else either. For 7 precursors, its temperatures of decomposition were a mean 219 K from the published ones (42% of the absolute temperature; +162 K with its sign), or 120 K (23%; +40 K) if their carbon can become graphite, against 85 K for guessing their median. Many of the published ones are only upper bounds, and one is disputed. On the old cases, which are no test of the changes, it grew the metal in 19 of the 24 that did (RPBE in 4, and rev-vdW-DF2 in 2 if every adsorbate crowds every other), and wrongly in 3 of the 11 that didn't. It was off by 78 K (16%; +58 K) in 18 lowest reported temperatures of growth, against 47 K for guessing, and by 267 K (50%; +255 K) in 8 of decomposition, or 126 K (24%; +37 K) with graphite, against 86 K. Temperatures outside 50 to 650 °C count as those ends, and without graphite 9 of the 15 precursors didn't decompose below 650 °C. Most of the processes that grew the metal burn the ligands of Ru, Rh or Ir, and none confirms the model's growth from a chloride, or of a silicide or an aluminide. The model also missed our pass mark on published processes for Co, Cu, Ni, Pt, W and four nitrides, with no silicide or aluminide among them. They were listed beforehand, but the model was then changed after runs on closely related cycles, and a few weren't calculated. In rev-vdW-DF2 it grew the metal in 13 of 15 that did (7 if every adsorbate crowds every other, and 4 in RPBE), though two of those were only a Cu precursor's own decomposition. The count stayed at 13 until more of nitrogen's steps were added, which made it 14, but that came after these results had been seen, so the gain is no test. It grew the metal in just 2 of 12 more that had been set aside as poorer tests. It grew a conducting nitride in 2 of 10 that did, and only from 450 °C. Of 28 that gave an oxide, another nitride or nothing, it wrongly grew the conductor in 11 (4 with that crowding), and nothing in 14. With O₂ or O₃ as the only co-reactant, all 12 processes of Co, Cu, Ni and W really gave oxides, but it gave the metal in 7. It was off by a mean 122 K (23% of the absolute temperature; +89 K with its sign) in 11 lowest reported temperatures of growth, most of all on the nitrides, against 79 K for guessing their median. In 11 temperatures of decomposition, many only bounds and none on Cu or Ni, it was off by 264 K (51%; +264 K), or 135 K (26%; +84 K) with graphite, against 66 K. Those figures count as 650 °C the 2 that didn't grow below that, and the 7 that didn't decompose (1 with graphite)."], "members": [{"member": "Ru(C2H5)Cp(CO)2", "note": "In the model all sites are alike, and each fragment and top has the best place that was found, so on this face every site can act as the step's edge, and the terraces have no paths of their own. As the precursor lands, a ligand already lets go of much of its hold on the metal, so its binding includes that, and its first barriers aren't those of the whole molecule. Whether a search finds such a form is partly chance, and can make similar precursors' binding differ by over 2 eV. The precursor's carbon has no sink in the model's main runs, so any that stays shuts the face, and limits the growth by assumption. A lack of deposition by the precursor alone, or a window's upper end, is therefore no sign that it's stable. In the other limit, if its carbon can also become graphite with no barrier, which may be too easy, the precursor alone first goes on depositing at 300 °C in rev-vdW-DF2. Only bare C atoms and chains become graphite, so any other fragments can jam the face, and delay that by over 100 K.", "rev-vdW-DF2": 573.0, "r²SCAN+rVV10": 623.0, "optB88-vdW": 573.0}, {"member": "Ru(C6H6)(chd)", "note": "In the model all sites are alike, and each fragment and top has the best place that was found, so on this face every site can act as the step's edge, and the terraces have no paths of their own. As the precursor lands, a ligand already lets go of much of its hold on the metal, so its binding includes that, and its first barriers aren't those of the whole molecule. Whether a search finds such a form is partly chance, and can make similar precursors' binding differ by over 2 eV. The precursor's carbon has no sink in the model's main runs, so any that stays shuts the face, and limits the growth by assumption. A lack of deposition by the precursor alone, or a window's upper end, is therefore no sign that it's stable. In the other limit, if its carbon can also become graphite with no barrier, which may be too easy, the precursor alone first goes on depositing at 300 °C in rev-vdW-DF2. Only bare C atoms and chains become graphite, so any other fragments can jam the face, and delay that by over 100 K.", "rev-vdW-DF2": 573.0, "r²SCAN+rVV10": 623.0, "optB88-vdW": 573.0, "RPBE": 498.0}, {"member": "Ru(CH2CHCHCH2)(PhEt)", "note": "No temperature can be given in r²SCAN+rVV10. With shared crowding, 423 K. In the model all sites are alike, and each fragment and top has the best place that was found, so on this face every site can act as the step's edge, and the terraces have no paths of their own. As the precursor lands, a ligand already lets go of much of its hold on the metal, so its binding includes that, and its first barriers aren't those of the whole molecule. Whether a search finds such a form is partly chance, and can make similar precursors' binding differ by over 2 eV. The precursor's carbon has no sink in the model's main runs, so any that stays shuts the face, and limits the growth by assumption. A lack of deposition by the precursor alone, or a window's upper end, is therefore no sign that it's stable. In the other limit, if its carbon can also become graphite with no barrier, which may be too easy, the precursor alone first goes on depositing at 625 °C in rev-vdW-DF2. Only bare C atoms and chains become graphite, so any other fragments can jam the face, and delay that by over 100 K.", "rev-vdW-DF2": 898.0}, {"member": "Ru(EtCp)(dmpd)", "note": "In the model all sites are alike, and each fragment and top has the best place that was found, so on this face every site can act as the step's edge, and the terraces have no paths of their own. As the precursor lands, a ligand already lets go of much of its hold on the metal, so its binding includes that, and its first barriers aren't those of the whole molecule. Whether a search finds such a form is partly chance, and can make similar precursors' binding differ by over 2 eV. The precursor's carbon has no sink in the model's main runs, so any that stays shuts the face, and limits the growth by assumption. A lack of deposition by the precursor alone, or a window's upper end, is therefore no sign that it's stable. In the other limit, if its carbon can also become graphite with no barrier, which may be too easy, the precursor alone first goes on depositing at 275 °C in rev-vdW-DF2. Only bare C atoms and chains become graphite, so any other fragments can jam the face, and delay that by over 100 K.", "r²SCAN+rVV10": 598.0, "optB88-vdW": 573.0}, {"member": "Ru(EtCp)2", "note": "In the model all sites are alike, and each fragment and top has the best place that was found, so on this face every site can act as the step's edge, and the terraces have no paths of their own. As the precursor lands, a ligand already lets go of much of its hold on the metal, so its binding includes that, and its first barriers aren't those of the whole molecule. Whether a search finds such a form is partly chance, and can make similar precursors' binding differ by over 2 eV. The precursor's carbon has no sink in the model's main runs, so any that stays shuts the face, and limits the growth by assumption. A lack of deposition by the precursor alone, or a window's upper end, is therefore no sign that it's stable. In the other limit, if its carbon can also become graphite with no barrier, which may be too easy, the precursor alone first goes on depositing at 300 °C in rev-vdW-DF2. Only bare C atoms and chains become graphite, so any other fragments can jam the face, and delay that by over 100 K.", "rev-vdW-DF2": 573.0, "r²SCAN+rVV10": 623.0, "optB88-vdW": 573.0}, {"member": "Ru(Me-amd)2(CO)2", "note": "In the model all sites are alike, and each fragment and top has the best place that was found, so on this face every site can act as the step's edge, and the terraces have no paths of their own. As the precursor lands, a ligand already lets go of much of its hold on the metal, so its binding includes that, and its first barriers aren't those of the whole molecule. Whether a search finds such a form is partly chance, and can make similar precursors' binding differ by over 2 eV. The precursor's carbon has no sink in the model's main runs, so any that stays shuts the face, and limits the growth by assumption. A lack of deposition by the precursor alone, or a window's upper end, is therefore no sign that it's stable. Only bare C atoms and chains become graphite, so any other fragments can jam the face, and delay that by over 100 K.", "r²SCAN+rVV10": 423.0, "optB88-vdW": 448.0}, {"member": "Ru(PhEt)(chd)", "note": "In the model all sites are alike, and each fragment and top has the best place that was found, so on this face every site can act as the step's edge, and the terraces have no paths of their own. As the precursor lands, a ligand already lets go of much of its hold on the metal, so its binding includes that, and its first barriers aren't those of the whole molecule. Whether a search finds such a form is partly chance, and can make similar precursors' binding differ by over 2 eV. The precursor's carbon has no sink in the model's main runs, so any that stays shuts the face, and limits the growth by assumption. A lack of deposition by the precursor alone, or a window's upper end, is therefore no sign that it's stable. In the other limit, if its carbon can also become graphite with no barrier, which may be too easy, the precursor alone first goes on depositing at 275 °C in rev-vdW-DF2. Only bare C atoms and chains become graphite, so any other fragments can jam the face, and delay that by over 100 K.", "optB88-vdW": 423.0}, {"member": "Ru(acac)2(CO)2", "note": "No temperature can be given in RPBE. In the model all sites are alike, and each fragment and top has the best place that was found, so on this face every site can act as the step's edge, and the terraces have no paths of their own. The precursor's carbon has no sink in the model's main runs, so any that stays shuts the face, and limits the growth by assumption. A lack of deposition by the precursor alone, or a window's upper end, is therefore no sign that it's stable. Only bare C atoms and chains become graphite, so any other fragments can jam the face, and delay that by over 100 K.", "rev-vdW-DF2": 523.0, "optB88-vdW": 523.0}, {"member": "Ru(acac)3", "note": "No temperature can be given in RPBE. In the model all sites are alike, and each fragment and top has the best place that was found, so on this face every site can act as the step's edge, and the terraces have no paths of their own. As the precursor lands, a ligand already lets go of much of its hold on the metal, so its binding includes that, and its first barriers aren't those of the whole molecule. Whether a search finds such a form is partly chance, and can make similar precursors' binding differ by over 2 eV. The precursor's carbon has no sink in the model's main runs, so any that stays shuts the face, and limits the growth by assumption. A lack of deposition by the precursor alone, or a window's upper end, is therefore no sign that it's stable. Only bare C atoms and chains become graphite, so any other fragments can jam the face, and delay that by over 100 K.", "rev-vdW-DF2": 523.0, "optB88-vdW": 523.0}, {"member": "Ru(chd)(CO)3", "note": "Perhaps lower in rev-vdW-DF2, optB88-vdW and RPBE. In the model all sites are alike, and each fragment and top has the best place that was found, so on this face every site can act as the step's edge, and the terraces have no paths of their own. As the precursor lands, a ligand already lets go of much of its hold on the metal, so its binding includes that, and its first barriers aren't those of the whole molecule. Whether a search finds such a form is partly chance, and can make similar precursors' binding differ by over 2 eV. The precursor's carbon has no sink in the model's main runs, so any that stays shuts the face, and limits the growth by assumption. A lack of deposition by the precursor alone, or a window's upper end, is therefore no sign that it's stable. In the other limit, if its carbon can also become graphite with no barrier, which may be too easy, the precursor alone first goes on depositing at 50 °C in rev-vdW-DF2. Only bare C atoms and chains become graphite, so any other fragments can jam the face, and delay that by over 100 K."}, {"member": "Ru(cymene)(chd)", "note": "With shared crowding, 423 K. In the model all sites are alike, and each fragment and top has the best place that was found, so on this face every site can act as the step's edge, and the terraces have no paths of their own. As the precursor lands, a ligand already lets go of much of its hold on the metal, so its binding includes that, and its first barriers aren't those of the whole molecule. Whether a search finds such a form is partly chance, and can make similar precursors' binding differ by over 2 eV. The precursor's carbon has no sink in the model's main runs, so any that stays shuts the face, and limits the growth by assumption. A lack of deposition by the precursor alone, or a window's upper end, is therefore no sign that it's stable. Only bare C atoms and chains become graphite, so any other fragments can jam the face, and delay that by over 100 K.", "rev-vdW-DF2": 498.0, "optB88-vdW": 448.0}, {"member": "Ru(dmbd)(CO)3", "note": "With shared crowding, 448 K. In the model all sites are alike, and each fragment and top has the best place that was found, so on this face every site can act as the step's edge, and the terraces have no paths of their own. As the precursor lands, a ligand already lets go of much of its hold on the metal, so its binding includes that, and its first barriers aren't those of the whole molecule. Whether a search finds such a form is partly chance, and can make similar precursors' binding differ by over 2 eV. The precursor's carbon has no sink in the model's main runs, so any that stays shuts the face, and limits the growth by assumption. A lack of deposition by the precursor alone, or a window's upper end, is therefore no sign that it's stable. In the other limit, if its carbon can also become graphite with no barrier, which may be too easy, the precursor alone first goes on depositing at 200 °C in rev-vdW-DF2. Only bare C atoms and chains become graphite, so any other fragments can jam the face, and delay that by over 100 K.", "r²SCAN+rVV10": 498.0}, {"member": "Ru(dmpd)2", "note": "In the model all sites are alike, and each fragment and top has the best place that was found, so on this face every site can act as the step's edge, and the terraces have no paths of their own. As the precursor lands, a ligand already lets go of much of its hold on the metal, so its binding includes that, and its first barriers aren't those of the whole molecule. Whether a search finds such a form is partly chance, and can make similar precursors' binding differ by over 2 eV. The precursor's carbon has no sink in the model's main runs, so any that stays shuts the face, and limits the growth by assumption. A lack of deposition by the precursor alone, or a window's upper end, is therefore no sign that it's stable. Only bare C atoms and chains become graphite, so any other fragments can jam the face, and delay that by over 100 K.", "rev-vdW-DF2": 448.0, "r²SCAN+rVV10": 498.0}, {"member": "Ru(tmm)(CO)3", "note": "In the model all sites are alike, and each fragment and top has the best place that was found, so on this face every site can act as the step's edge, and the terraces have no paths of their own. As the precursor lands, a ligand already lets go of much of its hold on the metal, so its binding includes that, and its first barriers aren't those of the whole molecule. Whether a search finds such a form is partly chance, and can make similar precursors' binding differ by over 2 eV. The precursor's carbon has no sink in the model's main runs, so any that stays shuts the face, and limits the growth by assumption. A lack of deposition by the precursor alone, or a window's upper end, is therefore no sign that it's stable. Only bare C atoms and chains become graphite, so any other fragments can jam the face, and delay that by over 100 K.", "r²SCAN+rVV10": 423.0}, {"member": "RuCp2", "note": "In the model all sites are alike, and each fragment and top has the best place that was found, so on this face every site can act as the step's edge, and the terraces have no paths of their own. As the precursor lands, a ligand already lets go of much of its hold on the metal, so its binding includes that, and its first barriers aren't those of the whole molecule. Whether a search finds such a form is partly chance, and can make similar precursors' binding differ by over 2 eV. The precursor's carbon has no sink in the model's main runs, so any that stays shuts the face, and limits the growth by assumption. A lack of deposition by the precursor alone, or a window's upper end, is therefore no sign that it's stable. In the other limit, if its carbon can also become graphite with no barrier, which may be too easy, the precursor alone first goes on depositing at 300 °C in rev-vdW-DF2. Only bare C atoms and chains become graphite, so any other fragments can jam the face, and delay that by over 100 K.", "rev-vdW-DF2": 573.0, "r²SCAN+rVV10": 623.0, "optB88-vdW": 573.0, "RPBE": 573.0}]}, {"quantity": "the width of the film's window of self-limited growth up to 400 °C, in K (25 for each temperature in it)", "methods_and_checks": ["Our own mean-field simulations of thermal ALD on one face of the film, every 25 °C from 50 to 650 °C, with rate constants from plane-wave DFT: rev-vdW-DF2's structures and vibrations, and each functional's single points. Doses are 10 Pa of the precursor for 2 s and 100 Pa of each co-reactant for 10 s. optB88-vdW is close kin to rev-vdW-DF2, and RPBE has no dispersion, which can give a molecule a false barrier to landing. The model has only the film's own surface and buries free carbon only where a quantity says so, so it can miss the decomposition that ends a real window. It assumes that by-products never return, so that an uphill cycle can run, that a dose of Si or B limits itself, and that just one layer of a compound film can react in a cycle, and mixes freely. It also assumes that H and a co-reactant's own species don't crowd the precursor's, though in DFT's layers they do. Many windows rest on that, so a note gives rev-vdW-DF2's value with shared crowding where it differs. Each cycle has its own list of steps, whose choice can change a carbon-bearing precursor's growth hundreds of times, and decide whether there is any. A full layer can jam, since a step's products need their whole size in it, which can give a false lack of growth. Growth can be very sensitive to those sizes: making one residue 7% smaller cut one cycle's a hundredfold, and giving fragments that differ only in H their own sizes, in place of one, moved some onsets by over 200 K, in several functionals alike. Growth counts as the film's where it's near its composition, the precursor doesn't go on depositing with its residues, and no one foreign solid stays favoured, with over one atom a nm² of its foreign elements on the face, through all the doses (in unlimited growth, the precursor's) of the last cycle, or of most of the last ones where they swing. One usually is after some dose, so a real film may be impure. Growth doesn't count as self-limited where a longer dose of the precursor, or of a co-reactant with Al or Zn, was found to raise the deposit steeply, to several layers. All four functionals put every checked deposition from a halide, a carbonyl or RuO4 too far uphill, by about half of its enthalpy's mean size, so a lack of growth, or etching, may be false even where they agree. This model missed our pass mark against published processes (70% of each outcome right, and temperatures within 50 K, better than guessing their median and 75% in order). So did an earlier version, whose cases guided its changes. It ran at its own doses, on flat faces, and is fitted to no case, but wasn't built blind to any. Growth counted, self-limited or not, at any temperature that the paper tried, unless one foreign solid stayed favoured. The figures are rev-vdW-DF2's. Its new cases are too few for a pass. Of 6 processes that grew the metal, it grew it in 3, but all of those are just old cases with one more dose. In 6 that grew an oxide or a nitride, it grew no metal, but nothing else either. For 7 precursors, its temperatures of decomposition were a mean 219 K from the published ones (42% of the absolute temperature; +162 K with its sign), or 120 K (23%; +40 K) if their carbon can become graphite, against 85 K for guessing their median. Many of the published ones are only upper bounds, and one is disputed. On the old cases, which are no test of the changes, it grew the metal in 19 of the 24 that did (RPBE in 4, and rev-vdW-DF2 in 2 if every adsorbate crowds every other), and wrongly in 3 of the 11 that didn't. It was off by 78 K (16%; +58 K) in 18 lowest reported temperatures of growth, against 47 K for guessing, and by 267 K (50%; +255 K) in 8 of decomposition, or 126 K (24%; +37 K) with graphite, against 86 K. Temperatures outside 50 to 650 °C count as those ends, and without graphite 9 of the 15 precursors didn't decompose below 650 °C. Most of the processes that grew the metal burn the ligands of Ru, Rh or Ir, and none confirms the model's growth from a chloride, or of a silicide or an aluminide. The model also missed our pass mark on published processes for Co, Cu, Ni, Pt, W and four nitrides, with no silicide or aluminide among them. They were listed beforehand, but the model was then changed after runs on closely related cycles, and a few weren't calculated. In rev-vdW-DF2 it grew the metal in 13 of 15 that did (7 if every adsorbate crowds every other, and 4 in RPBE), though two of those were only a Cu precursor's own decomposition. The count stayed at 13 until more of nitrogen's steps were added, which made it 14, but that came after these results had been seen, so the gain is no test. It grew the metal in just 2 of 12 more that had been set aside as poorer tests. It grew a conducting nitride in 2 of 10 that did, and only from 450 °C. Of 28 that gave an oxide, another nitride or nothing, it wrongly grew the conductor in 11 (4 with that crowding), and nothing in 14. With O₂ or O₃ as the only co-reactant, all 12 processes of Co, Cu, Ni and W really gave oxides, but it gave the metal in 7. It was off by a mean 122 K (23% of the absolute temperature; +89 K with its sign) in 11 lowest reported temperatures of growth, most of all on the nitrides, against 79 K for guessing their median. In 11 temperatures of decomposition, many only bounds and none on Cu or Ni, it was off by 264 K (51%; +264 K), or 135 K (26%; +84 K) with graphite, against 66 K. Those figures count as 650 °C the 2 that didn't grow below that, and the 7 that didn't decompose (1 with graphite)."], "members": [{"member": "Ru(C2H5)Cp(CO)2", "note": "In the model all sites are alike, and each fragment and top has the best place that was found, so on this face every site can act as the step's edge, and the terraces have no paths of their own. As the precursor lands, a ligand already lets go of much of its hold on the metal, so its binding includes that, and its first barriers aren't those of the whole molecule. Whether a search finds such a form is partly chance, and can make similar precursors' binding differ by over 2 eV. The precursor's carbon has no sink in the model's main runs, so any that stays shuts the face, and limits the growth by assumption. A lack of deposition by the precursor alone, or a window's upper end, is therefore no sign that it's stable. In the other limit, if its carbon can also become graphite with no barrier, which may be too easy, the precursor alone first goes on depositing at 300 °C in rev-vdW-DF2. Only bare C atoms and chains become graphite, so any other fragments can jam the face, and delay that by over 100 K.", "rev-vdW-DF2": 0.0, "optB88-vdW": 0.0}, {"member": "Ru(C6H6)(chd)", "note": "In the model all sites are alike, and each fragment and top has the best place that was found, so on this face every site can act as the step's edge, and the terraces have no paths of their own. As the precursor lands, a ligand already lets go of much of its hold on the metal, so its binding includes that, and its first barriers aren't those of the whole molecule. Whether a search finds such a form is partly chance, and can make similar precursors' binding differ by over 2 eV. The precursor's carbon has no sink in the model's main runs, so any that stays shuts the face, and limits the growth by assumption. A lack of deposition by the precursor alone, or a window's upper end, is therefore no sign that it's stable. In the other limit, if its carbon can also become graphite with no barrier, which may be too easy, the precursor alone first goes on depositing at 300 °C in rev-vdW-DF2. Only bare C atoms and chains become graphite, so any other fragments can jam the face, and delay that by over 100 K. Growth counts as self-limited at 500 to 650 °C in RPBE, though it's unlimited at a lower temperature. Only thresholds tell the two apart, so it may still rise in step with the dose. ", "rev-vdW-DF2": 0.0, "optB88-vdW": 25.0}, {"member": "Ru(CH2CHCHCH2)(PhEt)", "note": "In the model all sites are alike, and each fragment and top has the best place that was found, so on this face every site can act as the step's edge, and the terraces have no paths of their own. As the precursor lands, a ligand already lets go of much of its hold on the metal, so its binding includes that, and its first barriers aren't those of the whole molecule. Whether a search finds such a form is partly chance, and can make similar precursors' binding differ by over 2 eV. The precursor's carbon has no sink in the model's main runs, so any that stays shuts the face, and limits the growth by assumption. A lack of deposition by the precursor alone, or a window's upper end, is therefore no sign that it's stable. In the other limit, if its carbon can also become graphite with no barrier, which may be too easy, the precursor alone first goes on depositing at 625 °C in rev-vdW-DF2. Only bare C atoms and chains become graphite, so any other fragments can jam the face, and delay that by over 100 K.", "rev-vdW-DF2": 0.0, "optB88-vdW": 0.0}, {"member": "Ru(EtCp)(dmpd)", "note": "In the model all sites are alike, and each fragment and top has the best place that was found, so on this face every site can act as the step's edge, and the terraces have no paths of their own. As the precursor lands, a ligand already lets go of much of its hold on the metal, so its binding includes that, and its first barriers aren't those of the whole molecule. Whether a search finds such a form is partly chance, and can make similar precursors' binding differ by over 2 eV. The precursor's carbon has no sink in the model's main runs, so any that stays shuts the face, and limits the growth by assumption. A lack of deposition by the precursor alone, or a window's upper end, is therefore no sign that it's stable. In the other limit, if its carbon can also become graphite with no barrier, which may be too easy, the precursor alone first goes on depositing at 275 °C in rev-vdW-DF2. Only bare C atoms and chains become graphite, so any other fragments can jam the face, and delay that by over 100 K. At 425 °C in RPBE the cycles don't settle, but swing, and their mean is given. Such swings need the model's uniform layer, and may not be real.", "rev-vdW-DF2": 0.0, "optB88-vdW": 0.0}, {"member": "Ru(EtCp)2", "note": "In the model all sites are alike, and each fragment and top has the best place that was found, so on this face every site can act as the step's edge, and the terraces have no paths of their own. As the precursor lands, a ligand already lets go of much of its hold on the metal, so its binding includes that, and its first barriers aren't those of the whole molecule. Whether a search finds such a form is partly chance, and can make similar precursors' binding differ by over 2 eV. The precursor's carbon has no sink in the model's main runs, so any that stays shuts the face, and limits the growth by assumption. A lack of deposition by the precursor alone, or a window's upper end, is therefore no sign that it's stable. In the other limit, if its carbon can also become graphite with no barrier, which may be too easy, the precursor alone first goes on depositing at 300 °C in rev-vdW-DF2. Only bare C atoms and chains become graphite, so any other fragments can jam the face, and delay that by over 100 K.", "rev-vdW-DF2": 0.0, "optB88-vdW": 25.0}, {"member": "Ru(Me-amd)2(CO)2", "note": "The precursor's own deposition leaves 25 K of rev-vdW-DF2's window if its carbon can also become graphite with no barrier. At 325 °C rev-vdW-DF2 favours solid C after Ru(Me-amd)2(CO)2, by 0.56 eV an atom. The model keeps such atoms on top, for another dose to remove, so a real film may be less pure, or that solid. In the model all sites are alike, and each fragment and top has the best place that was found, so on this face every site can act as the step's edge, and the terraces have no paths of their own. As the precursor lands, a ligand already lets go of much of its hold on the metal, so its binding includes that, and its first barriers aren't those of the whole molecule. Whether a search finds such a form is partly chance, and can make similar precursors' binding differ by over 2 eV. The precursor's carbon has no sink in the model's main runs, so any that stays shuts the face, and limits the growth by assumption. A lack of deposition by the precursor alone, or a window's upper end, is therefore no sign that it's stable. Only bare C atoms and chains become graphite, so any other fragments can jam the face, and delay that by over 100 K. Only thresholds tell the two apart, so it may still rise in step with the dose. Such swings need the model's uniform layer, and may not be real.", "rev-vdW-DF2": 200.0, "optB88-vdW": 250.0}, {"member": "Ru(PhEt)(chd)", "note": "With shared crowding, 0 K. At 50 °C rev-vdW-DF2 favours solid C after Ru(PhEt)(chd), by 0.27 eV an atom. The model keeps such atoms on top, for another dose to remove, so a real film may be less pure, or that solid. In the model all sites are alike, and each fragment and top has the best place that was found, so on this face every site can act as the step's edge, and the terraces have no paths of their own. As the precursor lands, a ligand already lets go of much of its hold on the metal, so its binding includes that, and its first barriers aren't those of the whole molecule. Whether a search finds such a form is partly chance, and can make similar precursors' binding differ by over 2 eV. The precursor's carbon has no sink in the model's main runs, so any that stays shuts the face, and limits the growth by assumption. A lack of deposition by the precursor alone, or a window's upper end, is therefore no sign that it's stable. In the other limit, if its carbon can also become graphite with no barrier, which may be too easy, the precursor alone first goes on depositing at 275 °C in rev-vdW-DF2. Only bare C atoms and chains become graphite, so any other fragments can jam the face, and delay that by over 100 K. Only thresholds tell the two apart, so it may still rise in step with the dose.", "rev-vdW-DF2": 25.0, "optB88-vdW": 0.0}, {"member": "Ru(acac)2(CO)2", "note": "With shared crowding, 0 K. The precursor's own deposition leaves 0 K of rev-vdW-DF2's window if its carbon can also become graphite with no barrier. At 400 °C rev-vdW-DF2 favours solid C after Ru(acac)2(CO)2, by 0.40 eV an atom. The model keeps such atoms on top, for another dose to remove, so a real film may be less pure, or that solid. In the model all sites are alike, and each fragment and top has the best place that was found, so on this face every site can act as the step's edge, and the terraces have no paths of their own. The precursor's carbon has no sink in the model's main runs, so any that stays shuts the face, and limits the growth by assumption. A lack of deposition by the precursor alone, or a window's upper end, is therefore no sign that it's stable. Only bare C atoms and chains become graphite, so any other fragments can jam the face, and delay that by over 100 K.", "rev-vdW-DF2": 50.0, "optB88-vdW": 25.0}, {"member": "Ru(acac)3", "note": "With shared crowding, 0 K. The precursor's own deposition leaves 0 K of rev-vdW-DF2's window if its carbon can also become graphite with no barrier. At 400 °C rev-vdW-DF2 favours solid C after Ru(acac)3, by 0.40 eV an atom. The model keeps such atoms on top, for another dose to remove, so a real film may be less pure, or that solid. In the model all sites are alike, and each fragment and top has the best place that was found, so on this face every site can act as the step's edge, and the terraces have no paths of their own. As the precursor lands, a ligand already lets go of much of its hold on the metal, so its binding includes that, and its first barriers aren't those of the whole molecule. Whether a search finds such a form is partly chance, and can make similar precursors' binding differ by over 2 eV. The precursor's carbon has no sink in the model's main runs, so any that stays shuts the face, and limits the growth by assumption. A lack of deposition by the precursor alone, or a window's upper end, is therefore no sign that it's stable. Only bare C atoms and chains become graphite, so any other fragments can jam the face, and delay that by over 100 K.", "rev-vdW-DF2": 25.0, "optB88-vdW": 50.0}, {"member": "Ru(chd)(CO)3", "note": "In the model all sites are alike, and each fragment and top has the best place that was found, so on this face every site can act as the step's edge, and the terraces have no paths of their own. As the precursor lands, a ligand already lets go of much of its hold on the metal, so its binding includes that, and its first barriers aren't those of the whole molecule. Whether a search finds such a form is partly chance, and can make similar precursors' binding differ by over 2 eV. The precursor's carbon has no sink in the model's main runs, so any that stays shuts the face, and limits the growth by assumption. A lack of deposition by the precursor alone, or a window's upper end, is therefore no sign that it's stable. In the other limit, if its carbon can also become graphite with no barrier, which may be too easy, the precursor alone first goes on depositing at 50 °C in rev-vdW-DF2. Only bare C atoms and chains become graphite, so any other fragments can jam the face, and delay that by over 100 K.", "rev-vdW-DF2": 0.0, "optB88-vdW": 0.0}, {"member": "Ru(cymene)(chd)", "note": "With shared crowding, 0 K. The precursor's own deposition leaves 0 K of rev-vdW-DF2's window if its carbon can also become graphite with no barrier. At 400 °C rev-vdW-DF2 favours solid C after Ru(cymene)(chd), by 0.36 eV an atom. The model keeps such atoms on top, for another dose to remove, so a real film may be less pure, or that solid. In the model all sites are alike, and each fragment and top has the best place that was found, so on this face every site can act as the step's edge, and the terraces have no paths of their own. As the precursor lands, a ligand already lets go of much of its hold on the metal, so its binding includes that, and its first barriers aren't those of the whole molecule. Whether a search finds such a form is partly chance, and can make similar precursors' binding differ by over 2 eV. The precursor's carbon has no sink in the model's main runs, so any that stays shuts the face, and limits the growth by assumption. A lack of deposition by the precursor alone, or a window's upper end, is therefore no sign that it's stable. Only bare C atoms and chains become graphite, so any other fragments can jam the face, and delay that by over 100 K. Growth counts as self-limited at 400 to 425 and 550 to 650 °C in rev-vdW-DF2, though it's unlimited at a lower temperature. Only thresholds tell the two apart, so it may still rise in step with the dose. At 275 °C in r²SCAN+rVV10, where no growth is given, Ru starts to deposit within 200 more cycles, though perhaps not as the pure film. A functional was run so long at one temperature at most, so growth may start late at others too.", "rev-vdW-DF2": 25.0, "optB88-vdW": 0.0}, {"member": "Ru(dmbd)(CO)3", "note": "In the model all sites are alike, and each fragment and top has the best place that was found, so on this face every site can act as the step's edge, and the terraces have no paths of their own. As the precursor lands, a ligand already lets go of much of its hold on the metal, so its binding includes that, and its first barriers aren't those of the whole molecule. Whether a search finds such a form is partly chance, and can make similar precursors' binding differ by over 2 eV. The precursor's carbon has no sink in the model's main runs, so any that stays shuts the face, and limits the growth by assumption. A lack of deposition by the precursor alone, or a window's upper end, is therefore no sign that it's stable. In the other limit, if its carbon can also become graphite with no barrier, which may be too easy, the precursor alone first goes on depositing at 200 °C in rev-vdW-DF2. Only bare C atoms and chains become graphite, so any other fragments can jam the face, and delay that by over 100 K. ", "rev-vdW-DF2": 0.0, "optB88-vdW": 0.0}, {"member": "Ru(dmpd)2", "note": "In the model all sites are alike, and each fragment and top has the best place that was found, so on this face every site can act as the step's edge, and the terraces have no paths of their own. As the precursor lands, a ligand already lets go of much of its hold on the metal, so its binding includes that, and its first barriers aren't those of the whole molecule. Whether a search finds such a form is partly chance, and can make similar precursors' binding differ by over 2 eV. The precursor's carbon has no sink in the model's main runs, so any that stays shuts the face, and limits the growth by assumption. A lack of deposition by the precursor alone, or a window's upper end, is therefore no sign that it's stable. Only bare C atoms and chains become graphite, so any other fragments can jam the face, and delay that by over 100 K. ", "rev-vdW-DF2": 0.0, "optB88-vdW": 0.0}, {"member": "Ru(tmm)(CO)3", "note": "In the model all sites are alike, and each fragment and top has the best place that was found, so on this face every site can act as the step's edge, and the terraces have no paths of their own. As the precursor lands, a ligand already lets go of much of its hold on the metal, so its binding includes that, and its first barriers aren't those of the whole molecule. Whether a search finds such a form is partly chance, and can make similar precursors' binding differ by over 2 eV. The precursor's carbon has no sink in the model's main runs, so any that stays shuts the face, and limits the growth by assumption. A lack of deposition by the precursor alone, or a window's upper end, is therefore no sign that it's stable. Only bare C atoms and chains become graphite, so any other fragments can jam the face, and delay that by over 100 K.", "rev-vdW-DF2": 0.0, "optB88-vdW": 0.0}, {"member": "RuCp2", "note": "In the model all sites are alike, and each fragment and top has the best place that was found, so on this face every site can act as the step's edge, and the terraces have no paths of their own. As the precursor lands, a ligand already lets go of much of its hold on the metal, so its binding includes that, and its first barriers aren't those of the whole molecule. Whether a search finds such a form is partly chance, and can make similar precursors' binding differ by over 2 eV. The precursor's carbon has no sink in the model's main runs, so any that stays shuts the face, and limits the growth by assumption. A lack of deposition by the precursor alone, or a window's upper end, is therefore no sign that it's stable. In the other limit, if its carbon can also become graphite with no barrier, which may be too easy, the precursor alone first goes on depositing at 300 °C in rev-vdW-DF2. Only bare C atoms and chains become graphite, so any other fragments can jam the face, and delay that by over 100 K.", "rev-vdW-DF2": 0.0, "optB88-vdW": 0.0}, {"member": "RuO4", "note": "With shared crowding, 0 K. At 300 °C rev-vdW-DF2 favours solid RuO2 after RuO4, by 0.37 eV an atom. The model keeps such atoms on top, for another dose to remove, so a real film may be less pure, or that solid. In the model all sites are alike, and each fragment and top has the best place that was found, so on this face every site can act as the step's edge, and the terraces have no paths of their own. RuO3 leaves as fast as its vapour pressure in the model allows at 425 to 650 °C in rev-vdW-DF2; 625 to 650 °C in r²SCAN+rVV10; 450 to 650 °C in optB88-vdW. That rate is an upper bound, and the pressure can be several powers of ten off, so any etching, onset or end of growth there is unsure. Up to 400 °C the film is etched as RuO3 in only some functionals (300 to 400 °C in RPBE), so that may be their error. At 300 °C that gas's vapour pressure is about 1e-9 Pa in rev-vdW-DF2, 1e-15 Pa in r²SCAN+rVV10, 1e-10 Pa in optB88-vdW and 1e3 Pa in RPBE. It's crowded by its footprint, a rough rule on which the growth can depend strongly.", "optB88-vdW": 200.0}]}]}